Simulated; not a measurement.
{"series": "Single impacts of Xe at 25 eV on bare Cu(111), along the normal", "what_changes": "the aim", "about": "These values are gathered from the members' own records, and the series may have further members that aren't given here. A pair of members is compared in the methods that have both. The methods disagree on it if two put it in opposite orders, each by more than any stated margin, and it's otherwise too close to tell if one is within that margin. Signs are counted likewise. A percentage is null where the mean size is within the margin. Agreement between methods doesn't show that they're right.", "quantities": [{"quantity": "the share of its energy that the projectile takes away, in %", "methods_and_checks": ["Each value is from one trajectory of a neutral atom into a slab at rest, by Born–Oppenheimer dynamics in VASP in the functional that is named. In r²SCAN this method passed our check against measured scattering and trapping of noble gases on Pt and W, which doesn't test damage or sputtering. The periodic cells are small, which can change what leaves and the damage. Such cells were tested against much larger ones with Ar, on a learned potential. Where either cell lost an atom off its top, both lost as many in about 70%. The counts of broken bonds differed by 28% of their mean. Bonds are judged by distance."], "members": [{"member": "a point 0.1 Å from the highest Cu atom", "note": "In r²SCAN: The Xe is reflected, and keeps 1.88 eV (7.5% of its energy). Nothing else leaves within 616 fs. No bond is left broken or new.", "r²SCAN": 7.5}, {"member": "point 1 of an evenly scattered sequence", "note": "In r²SCAN: The Xe is reflected, and keeps 3.25 eV (13.0% of its energy). Nothing else leaves within 556 fs. No bond is left broken or new. Its own record lists a doubt.", "r²SCAN": 13.0}]}, {"quantity": "the projectile's greatest depth beneath the host's highest atom, in Å", "methods_and_checks": ["Each value is from one trajectory of a neutral atom into a slab at rest, by Born–Oppenheimer dynamics in VASP in the functional that is named. In r²SCAN this method passed our check against measured scattering and trapping of noble gases on Pt and W, which doesn't test damage or sputtering."], "members": [{"member": "a point 0.1 Å from the highest Cu atom", "r²SCAN": -0.64}, {"member": "point 1 of an evenly scattered sequence", "note": "Its own record lists a doubt.", "r²SCAN": -0.43}]}, {"quantity": "the greatest kinetic energy of any of the slab's atoms, in eV", "methods_and_checks": ["Each value is from one trajectory of a neutral atom into a slab at rest, by Born–Oppenheimer dynamics in VASP in the functional that is named. In r²SCAN this method passed our check against measured scattering and trapping of noble gases on Pt and W, which doesn't test damage or sputtering."], "members": [{"member": "a point 0.1 Å from the highest Cu atom", "r²SCAN": 14.18}, {"member": "point 1 of an evenly scattered sequence", "note": "Its own record lists a doubt.", "r²SCAN": 11.0}]}, {"quantity": "the potential energy at the step with the greatest force on the projectile, in eV", "methods_and_checks": ["Single points in VASP on structures from one r²SCAN trajectory for each member, counted from the slab at rest and the projectile far away. All the methods share those structures, and what an impact leaves is partly chance, so their agreement doesn't make a jump between members a trend. No such energy has been checked against a measurement."], "members": [{"member": "a point 0.1 Å from the highest Cu atom", "r²SCAN": 9.54, "r²SCAN+rVV10": 9.22, "PBEsol": 8.92, "RPBE": 10.57}, {"member": "point 1 of an evenly scattered sequence", "note": "Its own record lists a doubt.", "r²SCAN": 9.14, "r²SCAN+rVV10": 8.8, "PBEsol": 8.43, "RPBE": 10.29}], "agreement": {"margin": 0.2, "all methods": {"on_each_member's_sign": {"agree": 2, "disagree": 0}, "on_each_pair's_order": {"agree": 1, "disagree": 0}}, "r²SCAN+rVV10 against r²SCAN": {"on_each_member's_sign": {"agree": 2, "disagree": 0}, "on_each_pair's_order": {"agree": 1, "disagree": 0}, "mean_difference": -0.33, "mean_absolute_difference_as_percent_of_the_mean_size": 3.5, "mean_absolute_difference_in_changes_between_members_as_percent_of_their_mean_size": 5.0}, "PBEsol against r²SCAN": {"on_each_member's_sign": {"agree": 2, "disagree": 0}, "on_each_pair's_order": {"agree": 1, "disagree": 0}, "mean_difference": -0.665, "mean_absolute_difference_as_percent_of_the_mean_size": 7.1, "mean_absolute_difference_in_changes_between_members_as_percent_of_their_mean_size": 22.5}, "RPBE against r²SCAN": {"on_each_member's_sign": {"agree": 2, "disagree": 0}, "on_each_pair's_order": {"agree": 1, "disagree": 0}, "mean_difference": 1.09, "mean_absolute_difference_as_percent_of_the_mean_size": 11.7, "mean_absolute_difference_in_changes_between_members_as_percent_of_their_mean_size": 30.0}}}]}